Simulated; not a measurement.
{"formula": "Mn3C2", "space_group": "Pnma", "property": "Bader charges", "method": {"name": "r²SCAN, with Bader's analysis of the density", "program": "our DFT code", "known_error": "In our tests on over 100 crystals, our DFT code's and VASP's mean charges of an element differed by 0.01 e in the median, and by about 0.3 e at most, in perchlorates, where our DFT code's match a calculation with all the electrons."}, "notes": ["Sites are numbered by element in the order of the structure's list, and are given only where an element's atoms differ by 0.05 e or more.", "A range is over the atoms of one site, which the magnetic order or its distortion makes unlike.", "A Bader charge is not an oxidation state: in a salt it's usually smaller, and in an alloy it also counts how the atoms share the space.", "Our own script averages the atoms' charges, and gives any maximum of the density on a bond between two like atoms of a non-metal or metalloid to those atoms.", "Electrons between the atoms, as in an electride, count as an atom's unless the density has a maximum there.", "The remaining notes are on the crystal's structure and ground state.", "A non-collinear magnetic order, of which none was calculated, may be lower.", "r²SCAN can give a metal moments that are too large, or that the real one lacks, and can choose the wrong order."], "caution": "The crystal's structure or ground state is in some doubt; see the notes after the results.", "values": {"mean_charges_e": {"Mn": 0.94, "C": -1.4}, "charges_of_unlike_sites_e": {"Mn1": 0.89, "Mn2": 0.97, "Mn3": {"from": 0.92, "to": 0.98}, "C1": {"from": -1.44, "to": -1.38}, "C2": -1.4}, "mean_basin_volumes_Å3": {"Mn": 8.7, "C": 9.8}}, "structure": {"cell": {"a": 5.724, "b": 2.84, "c": 11.264}, "sites": [["Mn", "4c", 0.0379, 0.25, 0.0979], ["Mn", "4c", 0.1656, 0.25, 0.7286], ["Mn", "4c", 0.3648, 0.25, 0.9281], ["C", "4c", 0.0993, 0.25, 0.2856], ["C", "4c", 0.2337, 0.25, 0.5445]], "relaxed_in": "r²SCAN", "starting_structure": "a guess, made by putting other elements into another crystal's structure, and relaxing or resizing it with learned potentials"}, "ground_state": {"method": "r²SCAN", "program": "our DFT code", "energy_above_hull_meV_per_atom": 86, "magnetic_order": "antiferromagnetic", "kind_of_order_is_decided_in_this_method": false}, "notes_on_the_results": {"notes": ["The remaining notes are on the crystal's structure and ground state.", "The magnetic order is undecided, since the lowest states are too close to rank with confidence.", "In its magnetic order, a distortion strains the crystal by up to 0.5% and shifts atoms by up to 0.02 Å, which is averaged out in the structure that is given."]}, "run_times": {"this_property": ["Our DFT code, r²SCAN single point with Bader charges (20 atoms, 540 k-points, spin-polarised): 3.3 min on 16 vCPUs (AMD EPYC)."]}}